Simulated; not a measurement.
{"material": "F-43m ZnTe(111)B on I4/mcm BaTe₂(100)", "family": "junctions of semiconductors and insulators", "design": {"substrate": "BaTe2", "film": "ZnTe", "fit": 1}, "method": "One abrupt interface between two stoichiometric slabs in vacuum, at 0 K, with the film strained to the substrate. Indices are on the axes of each space group's standard setting. Each crystal was relaxed beforehand in r²SCAN+rVV10 in VASP. The learned potential PET-MAD ranked its faces and endings, and with D3 chose the arrangement, and but for magnetic metals and some other magnets set the film's thinning and inner displacements and each slab's far face, which DFT holds as they are. r²SCAN+rVV10 in our DFT code (PAW, 480 eV, dipole correction) relaxed up to 6 Å on each side of the interface, and the same atoms of each slab alone, for up to three pairs of endings. The values are those of the pair with the highest work of separation less the cost of its two cuts, which is the potential's less what the bare slabs gain in DFT. Band edges are those of the unstrained bulk crystals in HSE06, plus any spin–orbit shift from r²SCAN in VASP, lined up by the atoms' potentials in each slab's middle, and followed to the interface along any field there.", "check_against_measurements": {"summary": "The valence offsets were compared with published measurements on 103 pairs, whatever face was measured, and the conduction offsets on 40, many of them derived from measured gaps. They were 0.91 and 0.93 eV off (root mean square). Half of the valence offsets were within 0.38 eV, but 19 missed by over 1 eV, and the worst by 3.9 eV. Sorted afterwards, those with a face that is said to be made neutral by a partly filled plane, or with a warning of a field, did no better than predicting no change, and those with a gap of over 6 eV were about 1.2 eV off. The work and the dipole are unchecked. About a fifth of the library was added after this comparison: most of its magnets, ordered alloys and semimetals, every crystal of over 24 atoms, and those with Pr, Nd or a noble gas.", "properties": {"valence offset": {"bar": "missed, with a mean error in a change of 0.92 eV, against a bar of 0.35 and 1.76 for predicting no change", "least_change_taken_as_resolved": "0.95 eV"}, "conduction offset": {"bar": "missed, with a mean error in a change of 0.70 eV, against a bar of 0.35 and 1.42 for predicting no change", "least_change_taken_as_resolved": "0.95 eV"}}}, "known_limit": "Our DFT code often warns that a k-mesh, which is shifted off Γ, lacks the crystal's symmetry. For 107 bulk crystals with that warning, the HSE06 gaps were within 0.1 eV of VASP's. Its effect on the slabs is untested.", "warnings": ["Nothing tests how far the two crystals would react in time, or whether this interface could be grown. Other faces, endings or oxygen contents can give very different values."], "caution": "Some of these results are doubtful; see the notes after them.", "substrate": {"formula": "BaTe2", "space_group": "I4/mcm", "lattice_lengths_A": [7.206, 7.206, 8.941], "face": "(100)", "cells_in_the_ending": 1, "outer_planes_before_relaxing": "Te₂, Ba₂ at 1.0 Å, Te₂ at 2.0 Å", "on_the_relaxed_bare_face": "each element's outermost atom lies at a depth of 0.0 Å for Te and 1.1 Å for Ba", "hse06_gap_eV": 1.08, "r2scan_rvv10_gap_without_spin_orbit_coupling_eV": 0.75, "spin_orbit_coupling_included": true, "bare_ionisation_energy_eV": 4.41, "bare_electron_affinity_eV": 3.33}, "film": {"formula": "ZnTe", "space_group": "F-43m", "lattice_lengths_A": [6.085, 6.085, 6.085], "face": "(111)B", "cells_in_the_ending": 4, "outer_planes_before_relaxing": "Zn, Te₄ at 2.6 Å", "on_the_relaxed_bare_face": "each element's outermost atom lies at a depth of 0.0 Å for Te and 0.0 Å for Zn", "note": "The lattice lengths are the unstrained crystal's, and the bare levels the strained film's.", "hse06_gap_eV": 2.03, "r2scan_rvv10_gap_without_spin_orbit_coupling_eV": 1.83, "spin_orbit_coupling_included": true, "bare_ionisation_energy_eV": 5.69, "bare_electron_affinity_eV": 3.65}, "fit": "8 cells of ZnTe(111)B on 2 of BaTe₂(100), with [10-1] along [001], in 128.9 Å² and 196 atoms; the film is strained by +3.9% and −3.3% in the plane and −0.1% along its normal", "values": {"valence_offset_eV": -0.25, "conduction_offset_eV": 0.7, "work_of_separation_J_per_m2": 0.75, "shortest_distance_across_A": 2.54, "interface_dipole_eV": 1.02, "alignment": "straddling (type I), with the lower conduction edge in BaTe₂ and the higher valence edge in BaTe₂"}, "standard_errors": {}, "definitions": {"valence_offset_eV": "The film's valence edge less the substrate's.", "conduction_offset_eV": "The film's conduction edge less the substrate's.", "work_of_separation_J_per_m2": "The energy to part the interface into two relaxed slabs, with the film still strained.", "shortest_distance_across_A": "The shortest distance between an atom of the substrate and one of the film.", "interface_dipole_eV": "How far joining raises the film's levels against the substrate's, from where a common vacuum level puts them."}, "search": ["the learned potential PET-MAD, with D3's dispersion, relaxed 32 placings of 2 pairs of endings, and has a work of separation of 0.74 J/m² for this one", "BaTe₂ ends, before relaxing and in one cell of its face, in Te₂, Ba₂ at 1.0 Å, Te₂ at 2.0 Å", "ZnTe(111)B is made neutral by a partly filled outer plane, and ends, before relaxing and in 4 cells of its face, in Zn, Te₄ at 2.6 Å"], "other_endings": ["in the same DFT with ZnTe ending in Te₃, Zn₄ at 0.9 Å, which ranks 0.47 J/m² behind: valence offset −0.73 eV, conduction offset +0.22 eV, dipole +0.68 eV and work of separation 0.44 J/m², with a bare ionisation energy of 5.83 eV for ZnTe and Zn–Te nearest across (its joined cell's furthest atom, of Te, moved 0.84 Å)"], "bonding": "shortest distance across 2.54 Å (Zn–Te, the film's atom first); contacts within 1.17 times their covalent radii and 0.7 Å of both atoms' shortest: Zn–Te 3.1 per nm² at 2.54 Å, Te–Ba 7.8 per nm² at 3.74–4.13 Å", "structure": {"cell_A": [[0.0, 8.941, 0.0], [-14.413, 0.0, 0.0], [0.0, 0.0, 60.48]], "symbols": "Te Te Ba Ba Te Te Te Te Ba Ba Te Te Te Te Ba Ba Te Te Te Te Ba Ba Te Te Te Te Ba Ba Te Te Te Te Ba Ba Te Te Te Te Ba Ba Te Te Te Te Ba Ba Te Te Te Te Ba Ba Te Te Te Te Ba Ba Te Te Te Te Ba Ba Te Te Te Te Ba Ba Te Te Te Te Ba Ba Te Te Te Te Ba Ba Te Te Zn Zn Zn Te Te Te Te Zn Zn Zn Zn Te Te Te Te Zn Zn Zn Zn Te Te Te Te Zn Zn Zn Zn Te Te Te Te Zn Zn Zn Zn Te Te Te Te Zn Zn Zn Zn Te Te Te Te Zn Zn Zn Zn Te Te Te Te Zn Zn Zn Zn Te Te Te Te Zn Zn Zn Zn Te Te Te Te Zn Zn Zn Zn Te Te Te Te Zn Zn Zn Zn Te Te Te Te Zn Zn Zn Zn Te Te Te Te Zn Zn Zn Zn Te Te Te Te Zn Zn Zn Zn Te Te Te Te Zn", "substrate_atoms": 84, "positions_from_the_learned_potential_A": [[-2.49, 4.47, 6.53], [-4.72, 0.01, 6.53], [-0.0, 2.24, 7.68], [-14.41, 6.71, 7.68], [-4.51, 4.47, 8.44], [-2.7, 8.94, 8.44], [-6.25, 8.94, 10.18], [-0.95, 4.48, 10.18], [-3.6, 6.71, 11.16], [-3.6, 2.23, 11.15], [-0.99, 8.94, 12.17], [-6.22, 4.47, 12.17], [-2.62, 4.47, 13.8], [-4.59, 0.0, 13.8], [-7.21, 2.24, 14.79], [-7.21, 6.71, 14.79], [-4.59, 4.47, 15.77], [-2.62, 0.0, 15.77], [-6.22, 0.0, 17.4], [-0.99, 4.47, 17.4], [-3.6, 6.71, 18.39], [-3.6, 2.24, 18.39], [-0.99, 0.0, 19.38], [-6.22, 4.47, 19.38], [-2.62, 4.47, 21.01], [-4.59, 0.0, 21.01], [-7.21, 2.24, 21.99], [-7.21, 6.71, 21.99], [-4.59, 4.47, 22.98], [-2.62, 0.0, 22.98], [-6.22, 0.0, 24.61], [-0.99, 4.47, 24.61], [-3.59, 6.71, 25.62], [-3.6, 2.23, 25.62], [-0.88, 0.07, 26.72], [-6.33, 4.4, 26.74], [-2.19, 4.4, 28.1], [-4.86, 0.02, 28.18], [-14.21, 2.27, 29.65], [-7.02, 6.68, 29.64], [-4.49, 4.29, 29.69], [-2.64, 0.13, 29.91], [-9.69, 4.47, 6.53], [-11.92, 0.01, 6.53], [-7.21, 2.24, 7.68], [-7.2, 6.71, 7.68], [-11.71, 4.47, 8.44], [-9.9, 8.94, 8.44], [-13.46, 8.94, 10.18], [-8.16, 4.48, 10.18], [-10.81, 6.71, 11.16], [-10.81, 2.23, 11.15], [-8.19, 8.94, 12.17], [-13.43, 4.47, 12.17], [-9.82, 4.47, 13.8], [-11.8, 0.0, 13.8], [0.0, 2.24, 14.79], [0.0, 6.71, 14.79], [-11.8, 4.47, 15.77], [-9.82, 0.0, 15.77], [-13.43, 0.0, 17.4], [-8.19, 4.47, 17.4], [-10.81, 6.71, 18.39], [-10.81, 2.24, 18.39], [-8.19, 0.0, 19.38], [-13.43, 4.47, 19.38], [-9.82, 4.47, 21.01], [-11.8, 0.0, 21.01], [0.0, 2.24, 21.99], [0.0, 6.71, 21.99], [-11.8, 4.47, 22.98], [-9.82, 0.0, 22.98], [-13.43, 0.0, 24.61], [-8.19, 4.47, 24.61], [-10.8, 6.72, 25.62], [-10.8, 2.24, 25.61], [-8.09, 8.88, 26.72], [-13.53, 4.54, 26.74], [-9.4, 4.54, 28.1], [-12.06, 8.94, 28.17], [-7.32, 2.18, 29.46], [-0.12, 6.77, 29.45], [-11.69, 4.68, 29.69], [-9.85, 8.83, 29.91], [-1.39, 2.43, 53.95], [-4.74, 4.5, 53.94], [-1.39, 6.57, 53.95], [-3.9, 6.89, 53.93], [-7.1, 0.03, 53.91], [-3.9, 2.1, 53.93], [-7.39, 4.5, 53.86], [-7.43, 0.03, 51.27], [-3.84, 6.74, 51.28], [-7.44, 4.5, 51.19], [-3.84, 2.26, 51.28], [-2.72, 0.02, 50.36], [-6.3, 2.26, 50.35], [-2.7, 4.5, 50.38], [-6.3, 6.73, 50.35], [-6.36, 2.26, 47.73], [-2.76, 0.02, 47.73], [-6.36, 6.73, 47.73], [-2.76, 4.49, 47.73], [-1.61, 2.26, 46.86], [-5.22, 4.49, 46.86], [-1.61, 6.73, 46.86], [-5.22, 0.02, 46.86], [-5.16, 4.49, 44.22], [-1.55, 2.26, 44.22], [-5.16, 0.02, 44.22], [-1.55, 6.73, 44.22], [-7.62, 0.02, 43.35], [-4.01, 6.73, 43.35], [-7.62, 4.49, 43.35], [-4.01, 2.26, 43.35], [-3.96, 6.73, 40.71], [-7.56, 0.02, 40.71], [-3.96, 2.26, 40.71], [-7.56, 4.49, 40.71], [-6.42, 2.26, 39.84], [-2.81, 0.02, 39.84], [-6.42, 6.73, 39.84], [-2.81, 4.49, 39.84], [-2.76, 0.02, 37.2], [-6.36, 2.26, 37.2], [-2.76, 4.49, 37.2], [-6.36, 6.73, 37.2], [-5.25, 4.51, 36.37], [-1.6, 2.26, 36.32], [-5.25, 0.01, 36.41], [-1.62, 6.72, 36.26], [-1.58, 2.26, 33.67], [-5.38, 4.66, 33.75], [-1.76, 6.72, 33.58], [-5.32, 8.79, 33.8], [-4.21, 6.74, 32.68], [-7.69, 0.02, 32.64], [-4.22, 2.25, 33.32], [-7.75, 4.48, 32.55], [-3.72, 2.2, 30.89], [-8.6, 6.9, 53.95], [-11.95, 0.03, 53.94], [-8.6, 2.1, 53.95], [-11.11, 2.42, 53.93], [-14.3, 4.5, 53.91], [-11.11, 6.57, 53.93], [-0.18, 0.03, 53.86], [-0.22, 4.5, 51.27], [-11.05, 2.26, 51.28], [-0.24, 0.03, 51.19], [-11.05, 6.73, 51.28], [-9.92, 4.49, 50.36], [-13.51, 6.73, 50.35], [-9.91, 0.02, 50.38], [-13.51, 2.26, 50.35], [-13.56, 6.73, 47.73], [-9.96, 4.49, 47.73], [-13.56, 2.26, 47.73], [-9.96, 0.02, 47.73], [-8.82, 6.73, 46.86], [-12.42, 0.02, 46.86], [-8.82, 2.26, 46.86], [-12.42, 4.49, 46.86], [-12.36, 0.02, 44.22], [-8.76, 6.73, 44.22], [-12.36, 4.49, 44.22], [-8.76, 2.26, 44.22], [-0.41, 4.49, 43.35], [-11.22, 2.26, 43.35], [-0.41, 0.02, 43.35], [-11.22, 6.73, 43.35], [-11.16, 2.26, 40.71], [-0.35, 4.49, 40.71], [-11.16, 6.73, 40.71], [-0.35, 0.02, 40.71], [-13.62, 6.73, 39.84], [-10.02, 4.49, 39.84], [-13.62, 2.26, 39.84], [-10.02, 0.02, 39.84], [-9.96, 4.49, 37.2], [-13.56, 6.73, 37.2], [-9.96, 0.02, 37.2], [-13.56, 2.26, 37.2], [-12.45, 0.04, 36.41], [-8.8, 6.72, 36.32], [-12.46, 4.48, 36.38], [-8.83, 2.26, 36.26], [-8.79, 6.71, 33.67], [-12.53, 0.19, 33.8], [-8.96, 2.25, 33.58], [-12.59, 4.31, 33.75], [-11.42, 2.24, 32.67], [-0.54, 4.49, 32.55], [-11.43, 6.73, 33.33], [-0.49, 0.01, 32.64], [-10.93, 6.76, 30.9]], "relaxed_positions_A": [[-2.49, 4.47, 6.53], [-4.72, 0.01, 6.53], [-0.0, 2.24, 7.68], [-14.41, 6.71, 7.68], [-4.51, 4.47, 8.44], [-2.7, 8.94, 8.44], [-6.25, 8.94, 10.18], [-0.95, 4.48, 10.18], [-3.6, 6.71, 11.16], [-3.6, 2.23, 11.15], [-0.99, 8.94, 12.17], [-6.22, 4.47, 12.17], [-2.62, 4.47, 13.8], [-4.59, 0.0, 13.8], [-7.21, 2.24, 14.79], [-7.21, 6.71, 14.79], [-4.59, 4.47, 15.77], [-2.62, 0.0, 15.77], [-6.22, 0.0, 17.4], [-0.99, 4.47, 17.4], [-3.6, 6.71, 18.39], [-3.6, 2.24, 18.39], [-0.99, 0.0, 19.38], [-6.22, 4.47, 19.38], [-2.62, 4.47, 21.01], [-4.59, 0.0, 21.01], [-7.21, 2.24, 21.99], [-7.21, 6.71, 21.99], [-4.59, 4.47, 22.98], [-2.62, 0.0, 22.98], [-6.22, 0.0, 24.61], [-0.99, 4.47, 24.61], [-3.58, 6.71, 25.63], [-3.59, 2.23, 25.63], [-0.89, 0.07, 26.72], [-6.31, 4.42, 26.72], [-2.19, 4.39, 28.11], [-4.83, 0.03, 28.18], [-14.21, 2.26, 29.65], [-7.01, 6.7, 29.64], [-4.47, 4.3, 29.7], [-2.64, 0.11, 29.93], [-9.69, 4.47, 6.53], [-11.92, 0.01, 6.53], [-7.21, 2.24, 7.68], [-7.2, 6.71, 7.68], [-11.71, 4.47, 8.44], [-9.9, 8.94, 8.44], [-13.46, 8.94, 10.18], [-8.16, 4.48, 10.18], [-10.81, 6.71, 11.16], [-10.81, 2.23, 11.15], [-8.19, 8.94, 12.17], [-13.43, 4.47, 12.17], [-9.82, 4.47, 13.8], [-11.8, 0.0, 13.8], [0.0, 2.24, 14.79], [0.0, 6.71, 14.79], [-11.8, 4.47, 15.77], [-9.82, 0.0, 15.77], [-13.43, 0.0, 17.4], [-8.19, 4.47, 17.4], [-10.81, 6.71, 18.39], [-10.81, 2.24, 18.39], [-8.19, 0.0, 19.38], [-13.43, 4.47, 19.38], [-9.82, 4.47, 21.01], [-11.8, 0.0, 21.01], [0.0, 2.24, 21.99], [0.0, 6.71, 21.99], [-11.8, 4.47, 22.98], [-9.82, 0.0, 22.98], [-13.43, 0.0, 24.61], [-8.19, 4.47, 24.61], [-10.8, 6.71, 25.63], [-10.79, 2.24, 25.63], [-8.09, 8.88, 26.72], [-13.52, 4.53, 26.72], [-9.4, 4.55, 28.11], [-12.04, 8.93, 28.18], [-7.3, 2.2, 29.46], [-0.1, 6.75, 29.45], [-11.68, 4.66, 29.7], [-9.85, 8.85, 29.93], [-1.41, 2.43, 53.96], [-4.76, 4.49, 53.96], [-1.41, 6.57, 53.97], [-3.92, 6.89, 53.95], [-7.12, 0.02, 53.93], [-3.92, 2.09, 53.95], [-7.4, 4.5, 53.88], [-7.44, 0.02, 51.29], [-3.86, 6.73, 51.3], [-7.46, 4.49, 51.2], [-3.86, 2.25, 51.3], [-2.73, 0.02, 50.38], [-6.32, 2.25, 50.37], [-2.72, 4.49, 50.4], [-6.32, 6.73, 50.37], [-6.37, 2.25, 47.75], [-2.77, 0.02, 47.75], [-6.37, 6.72, 47.75], [-2.77, 4.49, 47.75], [-1.63, 2.25, 46.87], [-5.23, 4.49, 46.87], [-1.63, 6.72, 46.87], [-5.23, 0.02, 46.87], [-5.17, 4.49, 44.24], [-1.57, 2.25, 44.24], [-5.17, 0.02, 44.24], [-1.57, 6.72, 44.24], [-7.63, 0.02, 43.36], [-4.03, 6.72, 43.36], [-7.63, 4.49, 43.36], [-4.03, 2.25, 43.36], [-3.97, 6.72, 40.73], [-7.58, 0.02, 40.73], [-3.97, 2.25, 40.73], [-7.58, 4.49, 40.73], [-6.43, 2.25, 39.85], [-2.83, 0.02, 39.85], [-6.43, 6.72, 39.85], [-2.83, 4.49, 39.85], [-2.77, 0.02, 37.22], [-6.37, 2.25, 37.22], [-2.77, 4.49, 37.22], [-6.37, 6.72, 37.22], [-5.27, 4.51, 36.38], [-1.61, 2.25, 36.33], [-5.26, 0.0, 36.42], [-1.64, 6.72, 36.27], [-1.61, 2.25, 33.68], [-5.4, 4.67, 33.75], [-1.76, 6.72, 33.6], [-5.32, 8.78, 33.82], [-4.22, 6.74, 32.69], [-7.71, 0.02, 32.66], [-4.25, 2.25, 33.33], [-7.77, 4.48, 32.55], [-3.71, 2.2, 30.9], [-8.62, 6.9, 53.96], [-11.97, 0.02, 53.96], [-8.61, 2.1, 53.97], [-11.13, 2.42, 53.95], [-14.32, 4.5, 53.93], [-11.13, 6.57, 53.95], [-0.2, 0.03, 53.88], [-0.24, 4.49, 51.29], [-11.06, 2.26, 51.3], [-0.25, 0.02, 51.2], [-11.06, 6.72, 51.3], [-9.94, 4.49, 50.38], [-13.52, 6.72, 50.37], [-9.92, 0.02, 50.4], [-13.53, 2.26, 50.37], [-13.58, 6.72, 47.75], [-9.98, 4.49, 47.75], [-13.58, 2.25, 47.75], [-9.98, 0.02, 47.75], [-8.84, 6.72, 46.87], [-12.44, 0.02, 46.87], [-8.84, 2.25, 46.87], [-12.44, 4.49, 46.87], [-12.38, 0.02, 44.24], [-8.78, 6.72, 44.24], [-12.38, 4.49, 44.24], [-8.78, 2.25, 44.24], [-0.43, 4.49, 43.36], [-11.24, 2.25, 43.36], [-0.43, 0.02, 43.36], [-11.24, 6.72, 43.36], [-11.18, 2.25, 40.73], [-0.37, 4.49, 40.73], [-11.18, 6.72, 40.73], [-0.37, 0.02, 40.73], [-13.64, 6.72, 39.85], [-10.04, 4.49, 39.85], [-13.64, 2.25, 39.85], [-10.04, 0.02, 39.85], [-9.98, 4.49, 37.22], [-13.58, 6.72, 37.22], [-9.98, 0.02, 37.22], [-13.58, 2.25, 37.22], [-12.47, 0.03, 36.42], [-8.82, 6.72, 36.33], [-12.47, 4.47, 36.38], [-8.84, 2.25, 36.27], [-8.81, 6.72, 33.68], [-12.53, 0.2, 33.82], [-8.97, 2.25, 33.6], [-12.6, 4.3, 33.75], [-11.42, 2.24, 32.68], [-0.56, 4.49, 32.56], [-11.45, 6.72, 33.33], [-0.5, 0.01, 32.66], [-10.91, 6.76, 30.9]], "largest_force_eV_per_A": 0.017}, "notes_on_the_results": {"warnings": ["ZnTe's bare levels, and so the dipole, are those of its partly filled plane, and may be far from a real surface's. So may the line-up, where the crystals hardly bond.", "Alone, the slab of ZnTe has rearranged, moving an atom of Zn by 3.9 Å. Its bare levels are that slab's, and the work is measured against it."]}, "run_times": ["structure search with the learned potential PET-MAD and D3 (196 atoms): 620 s on 16 vCPUs (Intel Xeon).", "r²SCAN+rVV10 potentials and edges of a bulk crystal in our DFT code, 2 runs (2 to 6 atoms): 4 to 13 s each on 16 vCPUs (AMD EPYC, Intel Xeon).", "HSE06 band edges of a bulk crystal in our DFT code, 2 runs (2 to 6 atoms): 25 to 26 s each on 16 vCPUs (AMD EPYC, Intel Xeon).", "r²SCAN+rVV10 relaxation of a slab in our DFT code, 5 runs (84 to 196 atoms): 153 to 785 s each on 16 vCPUs (AMD EPYC, Intel Xeon).", "r²SCAN+rVV10 single point of a slab in our DFT code, 2 runs (196 atoms): 382 to 438 s each on 60 vCPUs (Intel Xeon).", "r²SCAN+rVV10 single point of a slab in our DFT code, 3 runs (84 to 112 atoms): 118 to 328 s each on 16 vCPUs (AMD EPYC, Intel Xeon)."]}